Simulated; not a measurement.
{"material": "R-3m RbLuS₂(0001) on Pnma SrZnO₂(001)", "family": "junctions of semiconductors and insulators", "design": {"substrate": "SrZnO2", "film": "RbLuS2", "fit": 1}, "method": "One abrupt interface between two stoichiometric slabs in vacuum, at 0 K, with the film strained to the substrate. Indices are on the axes of each space group's standard setting. Each crystal was relaxed beforehand in r²SCAN+rVV10 in VASP. The learned potential PET-MAD ranked its faces and endings, and with D3 chose the arrangement, and but for magnetic metals and some other magnets set the film's thinning and inner displacements and each slab's far face, which DFT holds as they are. r²SCAN+rVV10 in our DFT code (PAW, 480 eV, dipole correction) relaxed up to 6 Å on each side of the interface, and the same atoms of each slab alone, for up to three pairs of endings. The values are those of the pair with the highest work of separation less the cost of its two cuts, which is the potential's less what the bare slabs gain in DFT. Band edges are those of the unstrained bulk crystals in HSE06, plus any spin–orbit shift from r²SCAN in VASP, lined up by the atoms' potentials in each slab's middle, and followed to the interface along any field there.", "check_against_measurements": {"summary": "The valence offsets were compared with published measurements on 103 pairs, whatever face was measured, and the conduction offsets on 40, many of them derived from measured gaps. They were 0.91 and 0.93 eV off (root mean square). Half of the valence offsets were within 0.38 eV, but 19 missed by over 1 eV, and the worst by 3.9 eV. Sorted afterwards, those with a face that is said to be made neutral by a partly filled plane, or with a warning of a field, did no better than predicting no change, and those with a gap of over 6 eV were about 1.2 eV off. The work and the dipole are unchecked. About a fifth of the library was added after this comparison: most of its magnets, ordered alloys and semimetals, every crystal of over 24 atoms, and those with Pr, Nd or a noble gas.", "properties": {"valence offset": {"bar": "missed, with a mean error in a change of 0.92 eV, against a bar of 0.35 and 1.76 for predicting no change", "least_change_taken_as_resolved": "0.95 eV"}, "conduction offset": {"bar": "missed, with a mean error in a change of 0.70 eV, against a bar of 0.35 and 1.42 for predicting no change", "least_change_taken_as_resolved": "0.95 eV"}}}, "known_limit": "Where our DFT code holds a lanthanide's 4f shell in the core, it uses pslibrary's PAW files with an added f projector. That projector was set by agreement with VASP, so a repeat in VASP isn't wholly independent.", "warnings": ["The 4f electrons of Lu are held in the core, as for a trivalent atom, by pslibrary's PAW files with an added f projector that was set by agreement with VASP.", "Nothing tests how far the two crystals would react in time, or whether this interface could be grown. Other faces, endings or oxygen contents can give very different values."], "caution": "Some of these results are doubtful; see the notes after them.", "substrate": {"formula": "SrZnO2", "space_group": "Pnma", "lattice_lengths_A": [5.791, 3.333, 11.318], "face": "(001)", "cells_in_the_ending": 1, "outer_planes_before_relaxing": "O, SrZn at 1.0 Å, O₂ at 2.4 Å", "on_the_relaxed_bare_face": "each element's outermost atom lies at a depth of 0.0 Å for O, 0.7 Å for Zn and 1.0 Å for Sr", "hse06_gap_eV": 3.86, "r2scan_rvv10_gap_without_spin_orbit_coupling_eV": 2.74, "spin_orbit_coupling_included": true, "bare_ionisation_energy_eV": 6.43, "bare_electron_affinity_eV": 2.57}, "film": {"formula": "RbLuS2", "space_group": "R-3m", "lattice_lengths_A": [3.949, 3.949, 22.801], "face": "(0001)", "cells_in_the_ending": 2, "outer_planes_before_relaxing": "Rb, S₂ at 2.4 Å", "on_the_relaxed_bare_face": "each element's outermost atom lies at a depth of 0.0 Å for Rb, 2.1 Å for S and 3.6 Å for Lu", "note": "The lattice lengths are the unstrained crystal's, and the bare levels the strained film's.", "hse06_gap_eV": 3.23, "r2scan_rvv10_gap_without_spin_orbit_coupling_eV": 2.69, "spin_orbit_coupling_included": true, "bare_ionisation_energy_eV": 1.53, "bare_electron_affinity_eV": -1.71}, "fit": "6 cells of RbLuS₂(0001) on 4 of SrZnO₂(001), with [1-100] along [1-10], in 77.2 Å² and 200 atoms; the film is strained by −2.2% and −2.5% in the plane and +1.7% along its normal", "values": {"valence_offset_eV": 3.3, "conduction_offset_eV": 2.68, "work_of_separation_J_per_m2": 0.33, "shortest_distance_across_A": 2.89, "interface_dipole_eV": -1.6, "alignment": "staggered (type II), with the lower conduction edge in SrZnO₂ and the higher valence edge in RbLuS₂"}, "standard_errors": {"valence_offset_eV": 0.2, "conduction_offset_eV": 0.2, "interface_dipole_eV": 0.2}, "definitions": {"valence_offset_eV": "The film's valence edge less the substrate's.", "conduction_offset_eV": "The film's conduction edge less the substrate's.", "work_of_separation_J_per_m2": "The energy to part the interface into two relaxed slabs, with the film still strained.", "shortest_distance_across_A": "The shortest distance between an atom of the substrate and one of the film.", "interface_dipole_eV": "How far joining raises the film's levels against the substrate's, from where a common vacuum level puts them.", "standard_errors": "Rough allowances for tied endings, a field in a slab, charge in r²SCAN's bands or a semimetal's gap on the k-mesh. They aren't statistical, and leave out the method's own error."}, "search": ["the learned potential PET-MAD, with D3's dispersion, relaxed 32 placings, and has a work of separation of 0.56 J/m² for this one", "SrZnO₂ ends, before relaxing and in one cell of its face, in O, SrZn at 1.0 Å, O₂ at 2.4 Å", "RbLuS₂(0001) is made neutral by a partly filled outer plane, and ends, before relaxing and in 2 cells of its face, in Rb, S₂ at 2.4 Å"], "other_endings": [], "bonding": "shortest distance across 2.89 Å (Rb–O, the film's atom first); contacts within 1.17 times their covalent radii and 0.7 Å of both atoms' shortest: Rb–O 3.9 per nm² at 2.89–2.98 Å, Rb–Zn 2.6 per nm² at 3.42 Å", "structure": {"cell_A": [[3.333, 5.791, 0.0], [-9.999, 5.791, 0.0], [0.0, 0.0, 60.48]], "symbols": "O Zn Sr O O Sr Zn O O Zn Sr O O Sr Zn O O Zn Sr O O Sr Zn O O Zn Sr O O Sr Zn O O Zn Sr O O Sr Zn O O Zn Sr O O Sr Zn O O Zn Sr O O Sr Zn O O Zn Sr O O Sr Zn O O Zn Sr O O Sr Zn O O Zn Sr O O Sr Zn O O Zn Sr O O Sr Zn O O Zn Sr O O Sr Zn O O Zn Sr O O Sr Zn O O Zn Sr O O Sr Zn O O Zn Sr O O Sr Zn O O Zn Sr O O Sr Zn O Rb S S Lu Lu S S Rb Rb S S Lu Lu S S Rb Rb S S Lu Lu S S Rb Rb S S Lu Lu S S Rb Rb S S Lu Lu S S Rb Rb S S Lu Lu S S Rb Rb S S Lu Lu S S Rb Rb S S Lu Lu S S Rb Rb S S Lu Lu S S Rb", "substrate_atoms": 128, "positions_from_the_learned_potential_A": [[-7.5, 4.41, 6.98], [-5.83, 9.73, 7.68], [-4.17, 6.67, 7.94], [-5.83, 8.23, 8.98], [-9.17, 5.42, 9.31], [-4.17, 9.69, 10.42], [-5.83, 6.9, 10.55], [-4.16, 7.28, 11.52], [-5.83, 10.08, 12.41], [-7.5, 4.61, 13.43], [-5.83, 7.57, 13.44], [-4.17, 6.08, 14.7], [-4.17, 8.98, 14.87], [-5.83, 10.47, 16.12], [-4.17, 7.5, 16.14], [-5.83, 7.18, 17.16], [-7.5, 4.4, 18.07], [-5.83, 9.87, 19.09], [-4.17, 6.9, 19.1], [-5.83, 8.4, 20.35], [-9.17, 5.5, 20.53], [-4.17, 9.8, 21.78], [-5.83, 6.98, 21.8], [-4.17, 7.3, 22.81], [-5.82, 10.12, 23.74], [-7.49, 4.74, 24.68], [-5.83, 7.72, 24.74], [-4.18, 6.21, 25.97], [-4.16, 9.17, 26.27], [-5.84, 10.73, 27.26], [-4.17, 7.65, 27.52], [-5.83, 7.23, 28.37], [-4.17, 4.41, 6.98], [-5.83, 3.94, 7.68], [-0.83, 6.67, 7.94], [-2.5, 8.23, 8.98], [-5.83, 5.42, 9.31], [-4.17, 3.9, 10.42], [-2.5, 6.9, 10.55], [-0.83, 7.28, 11.52], [-5.83, 4.29, 12.41], [-4.17, 4.61, 13.43], [-2.5, 7.57, 13.44], [-0.83, 6.08, 14.7], [-4.17, 3.19, 14.87], [-5.83, 4.68, 16.12], [-0.83, 7.5, 16.14], [-2.5, 7.18, 17.16], [-4.17, 4.4, 18.07], [-5.83, 4.08, 19.09], [-0.83, 6.9, 19.1], [-2.5, 8.4, 20.35], [-5.83, 5.5, 20.53], [-4.17, 4.01, 21.78], [-2.5, 6.98, 21.8], [-0.83, 7.3, 22.81], [-5.83, 4.32, 23.75], [-4.18, 4.74, 24.69], [-2.51, 7.72, 24.76], [-0.86, 6.2, 25.94], [-4.18, 3.37, 26.29], [-5.84, 4.93, 27.29], [-0.85, 7.64, 27.54], [-2.51, 7.17, 28.36], [2.5, 4.41, 6.98], [0.83, 3.94, 7.68], [-7.5, 6.67, 7.94], [0.83, 2.44, 8.98], [0.83, 5.42, 9.31], [-7.5, 9.69, 10.42], [-9.16, 6.9, 10.55], [-7.5, 7.28, 11.52], [0.83, 4.29, 12.41], [2.5, 4.61, 13.43], [0.83, 1.78, 13.44], [-7.5, 6.08, 14.7], [-7.5, 8.98, 14.87], [0.83, 4.68, 16.12], [-7.5, 7.5, 16.14], [-9.17, 7.18, 17.16], [2.5, 4.4, 18.07], [0.83, 4.08, 19.09], [-7.5, 6.9, 19.1], [0.83, 2.61, 20.35], [0.83, 5.5, 20.53], [-7.5, 9.8, 21.78], [-9.17, 6.98, 21.8], [-7.5, 7.3, 22.81], [0.82, 4.33, 23.76], [2.51, 4.75, 24.66], [0.83, 1.93, 24.76], [-7.48, 6.21, 25.95], [-7.49, 9.16, 26.22], [0.83, 4.9, 27.21], [-7.47, 7.66, 27.49], [-9.15, 7.2, 28.28], [-0.83, 4.41, 6.98], [-2.5, 3.94, 7.68], [-0.83, 0.88, 7.94], [-2.5, 2.44, 8.98], [-2.5, 5.42, 9.31], [-0.83, 3.9, 10.42], [0.83, 6.9, 10.55], [-0.83, 1.49, 11.52], [-2.5, 4.29, 12.41], [-0.83, 4.61, 13.43], [-2.5, 1.78, 13.44], [2.5, 6.08, 14.7], [-0.83, 3.19, 14.87], [-2.5, 4.68, 16.12], [-0.83, 1.71, 16.14], [0.83, 7.18, 17.16], [-0.83, 4.4, 18.07], [-2.5, 4.08, 19.09], [-0.83, 1.11, 19.1], [-2.5, 2.61, 20.35], [-2.5, 5.5, 20.53], [-0.83, 4.01, 21.78], [0.83, 6.98, 21.8], [-0.83, 1.5, 22.81], [-2.52, 4.32, 23.75], [-0.86, 4.74, 24.67], [-2.51, 1.92, 24.76], [2.5, 6.21, 25.93], [-0.86, 3.36, 26.27], [-2.51, 4.91, 27.28], [-0.86, 1.86, 27.56], [0.81, 7.11, 28.31], [-0.32, 6.02, 53.5], [-1.43, 4.09, 51.4], [1.92, 6.04, 51.4], [-2.52, 2.19, 49.92], [0.8, 4.09, 49.91], [-0.31, 6.04, 48.42], [-0.31, 2.17, 48.42], [1.91, 6.03, 46.09], [-1.42, 4.1, 46.09], [0.8, 4.1, 43.7], [-2.53, 2.17, 43.7], [-0.31, 2.17, 42.23], [-0.31, 6.03, 42.23], [1.91, 6.03, 40.75], [-1.42, 4.1, 40.75], [-2.53, 2.17, 38.36], [0.8, 4.1, 38.36], [-0.31, 6.03, 36.07], [-0.32, 2.17, 36.09], [-1.4, 4.1, 34.54], [1.92, 6.03, 34.54], [-2.5, 2.2, 33.12], [0.83, 4.07, 33.08], [-0.2, 6.2, 30.93], [-6.99, 9.88, 53.5], [-8.09, 7.95, 51.4], [-4.75, 9.9, 51.4], [-9.19, 6.05, 49.92], [-5.87, 7.95, 49.91], [-6.97, 9.9, 48.42], [-6.98, 6.03, 48.42], [-4.75, 9.89, 46.09], [-8.09, 7.96, 46.09], [-5.87, 7.96, 43.7], [-9.2, 6.03, 43.7], [-6.98, 6.03, 42.23], [-6.98, 9.89, 42.23], [-4.75, 9.89, 40.75], [-8.09, 7.96, 40.75], [-9.2, 6.03, 38.36], [-5.87, 7.96, 38.36], [-6.98, 9.89, 36.09], [-6.96, 6.02, 36.1], [-8.1, 7.95, 34.62], [-4.74, 9.9, 34.56], [-9.2, 6.0, 33.14], [-5.89, 7.96, 33.16], [-7.99, 7.64, 30.85], [-3.66, 7.95, 53.5], [-4.76, 6.02, 51.4], [-1.42, 7.97, 51.4], [-5.86, 4.12, 49.92], [-2.54, 6.02, 49.91], [-3.64, 7.97, 48.42], [-3.64, 4.1, 48.42], [-1.42, 7.96, 46.09], [-4.75, 6.03, 46.09], [-2.53, 6.03, 43.7], [-5.87, 4.1, 43.7], [-3.64, 4.1, 42.23], [-3.64, 7.96, 42.23], [-1.42, 7.96, 40.75], [-4.75, 6.03, 40.75], [-5.87, 4.1, 38.36], [-2.53, 6.03, 38.36], [-3.63, 7.95, 36.07], [-3.63, 4.11, 36.07], [-4.75, 6.02, 34.55], [-1.41, 7.98, 34.55], [-5.86, 4.11, 33.08], [-2.52, 6.04, 33.09], [-3.78, 7.91, 30.91]], "relaxed_positions_A": [[-7.5, 4.41, 6.98], [-5.83, 9.73, 7.68], [-4.17, 6.67, 7.94], [-5.83, 8.23, 8.98], [-9.17, 5.42, 9.31], [-4.17, 9.69, 10.42], [-5.83, 6.9, 10.55], [-4.16, 7.28, 11.52], [-5.83, 10.08, 12.41], [-7.5, 4.61, 13.43], [-5.83, 7.57, 13.44], [-4.17, 6.08, 14.7], [-4.17, 8.98, 14.87], [-5.83, 10.47, 16.12], [-4.17, 7.5, 16.14], [-5.83, 7.18, 17.16], [-7.5, 4.4, 18.07], [-5.83, 9.87, 19.09], [-4.17, 6.9, 19.1], [-5.83, 8.4, 20.35], [-9.17, 5.5, 20.53], [-4.17, 9.8, 21.78], [-5.83, 6.98, 21.8], [-4.17, 7.3, 22.81], [-5.82, 10.09, 23.71], [-7.49, 4.7, 24.69], [-5.83, 7.69, 24.77], [-4.17, 6.17, 25.95], [-4.16, 9.15, 26.26], [-5.83, 10.71, 27.3], [-4.16, 7.63, 27.52], [-5.82, 7.19, 28.33], [-4.17, 4.41, 6.98], [-5.83, 3.94, 7.68], [-0.83, 6.67, 7.94], [-2.5, 8.23, 8.98], [-5.83, 5.42, 9.31], [-4.17, 3.9, 10.42], [-2.5, 6.9, 10.55], [-0.83, 7.28, 11.52], [-5.83, 4.29, 12.41], [-4.17, 4.61, 13.43], [-2.5, 7.57, 13.44], [-0.83, 6.08, 14.7], [-4.17, 3.19, 14.87], [-5.83, 4.68, 16.12], [-0.83, 7.5, 16.14], [-2.5, 7.18, 17.16], [-4.17, 4.4, 18.07], [-5.83, 4.08, 19.09], [-0.83, 6.9, 19.1], [-2.5, 8.4, 20.35], [-5.83, 5.5, 20.53], [-4.17, 4.01, 21.78], [-2.5, 6.98, 21.8], [-0.83, 7.3, 22.81], [-5.83, 4.29, 23.72], [-4.17, 4.69, 24.7], [-2.5, 7.69, 24.78], [-0.86, 6.16, 25.93], [-4.18, 3.35, 26.28], [-5.83, 4.91, 27.34], [-0.85, 7.62, 27.54], [-2.51, 7.14, 28.32], [2.5, 4.41, 6.98], [0.83, 3.94, 7.68], [-7.5, 6.67, 7.94], [0.83, 2.44, 8.98], [0.83, 5.42, 9.31], [-7.5, 9.69, 10.42], [-9.16, 6.9, 10.55], [-7.5, 7.28, 11.52], [0.83, 4.29, 12.41], [2.5, 4.61, 13.43], [0.83, 1.78, 13.44], [-7.5, 6.08, 14.7], [-7.5, 8.98, 14.87], [0.83, 4.68, 16.12], [-7.5, 7.5, 16.14], [-9.17, 7.18, 17.16], [2.5, 4.4, 18.07], [0.83, 4.08, 19.09], [-7.5, 6.9, 19.1], [0.83, 2.61, 20.35], [0.83, 5.5, 20.53], [-7.5, 9.8, 21.78], [-9.17, 6.98, 21.8], [-7.5, 7.3, 22.81], [0.83, 4.29, 23.72], [2.51, 4.71, 24.66], [0.83, 1.89, 24.79], [-7.48, 6.17, 25.94], [-7.47, 9.14, 26.21], [0.84, 4.85, 27.24], [-7.46, 7.64, 27.5], [-9.15, 7.19, 28.23], [-0.83, 4.41, 6.98], [-2.5, 3.94, 7.68], [-0.83, 0.88, 7.94], [-2.5, 2.44, 8.98], [-2.5, 5.42, 9.31], [-0.83, 3.9, 10.42], [0.83, 6.9, 10.55], [-0.83, 1.49, 11.52], [-2.5, 4.29, 12.41], [-0.83, 4.61, 13.43], [-2.5, 1.78, 13.44], [2.5, 6.08, 14.7], [-0.83, 3.19, 14.87], [-2.5, 4.68, 16.12], [-0.83, 1.71, 16.14], [0.83, 7.18, 17.16], [-0.83, 4.4, 18.07], [-2.5, 4.08, 19.09], [-0.83, 1.11, 19.1], [-2.5, 2.61, 20.35], [-2.5, 5.5, 20.53], [-0.83, 4.01, 21.78], [0.83, 6.98, 21.8], [-0.83, 1.5, 22.81], [-2.51, 4.28, 23.72], [-0.85, 4.69, 24.68], [-2.5, 1.89, 24.79], [2.5, 6.17, 25.92], [-0.86, 3.33, 26.25], [-2.5, 4.89, 27.32], [-0.86, 1.83, 27.57], [0.81, 7.07, 28.27], [-0.33, 6.02, 53.54], [-1.43, 4.09, 51.44], [1.91, 6.04, 51.44], [-2.53, 2.18, 49.96], [0.79, 4.09, 49.95], [-0.31, 6.03, 48.46], [-0.31, 2.17, 48.46], [1.91, 6.03, 46.13], [-1.42, 4.1, 46.13], [0.8, 4.1, 43.74], [-2.54, 2.17, 43.74], [-0.31, 2.17, 42.27], [-0.31, 6.03, 42.27], [1.91, 6.03, 40.79], [-1.42, 4.1, 40.79], [-2.54, 2.17, 38.4], [0.8, 4.1, 38.4], [-0.31, 6.04, 36.02], [-0.32, 2.18, 36.05], [-1.41, 4.11, 34.53], [1.92, 6.03, 34.53], [-2.5, 2.2, 33.11], [0.83, 4.08, 33.06], [-0.16, 6.22, 30.93], [-6.99, 9.88, 53.54], [-8.1, 7.95, 51.44], [-4.75, 9.9, 51.44], [-9.19, 6.04, 49.96], [-5.87, 7.95, 49.95], [-6.98, 9.9, 48.46], [-6.98, 6.03, 48.46], [-4.76, 9.89, 46.13], [-8.09, 7.96, 46.13], [-5.87, 7.96, 43.74], [-9.2, 6.03, 43.74], [-6.98, 6.03, 42.27], [-6.98, 9.89, 42.27], [-4.76, 9.89, 40.79], [-8.09, 7.96, 40.79], [-9.2, 6.03, 38.4], [-5.87, 7.96, 38.4], [-6.98, 9.89, 36.05], [-6.97, 6.01, 36.04], [-8.1, 7.95, 34.61], [-4.75, 9.89, 34.53], [-9.21, 6.01, 33.11], [-5.9, 7.96, 33.13], [-8.07, 7.71, 30.86], [-3.66, 7.95, 53.54], [-4.76, 6.02, 51.44], [-1.42, 7.97, 51.44], [-5.86, 4.11, 49.96], [-2.54, 6.02, 49.95], [-3.64, 7.97, 48.46], [-3.65, 4.1, 48.46], [-1.42, 7.96, 46.13], [-4.76, 6.03, 46.13], [-2.54, 6.03, 43.74], [-5.87, 4.1, 43.74], [-3.65, 4.1, 42.27], [-3.65, 7.96, 42.27], [-1.42, 7.96, 40.79], [-4.76, 6.03, 40.79], [-5.87, 4.1, 38.4], [-2.54, 6.03, 38.4], [-3.64, 7.95, 36.02], [-3.64, 4.11, 36.02], [-4.76, 6.01, 34.52], [-1.41, 7.98, 34.53], [-5.87, 4.11, 33.03], [-2.52, 6.03, 33.06], [-3.79, 7.86, 30.91]], "largest_force_eV_per_A": 0.023}, "notes_on_the_results": {"warnings": ["In the slab of RbLuS₂, the elements' potentials have shifted from the bulk's by amounts that differ by 0.37 eV, and their mean places its edges.", "Alone, the slab of RbLuS₂ has states deep in its gap, as a face that isn't fully reconstructed does. Its bare levels, the dipole and the work may therefore be far from a real surface's, and so may the line-up where the crystals hardly bond.", "In r²SCAN's narrower gaps the two crystals' bands overlap, so charge that passes between them may make the offsets too small.", "The joined cell has rearranged, moving an atom of Rb in RbLuS₂ by 2.4 Å, and another search could end elsewhere.", "Alone, the slab of RbLuS₂ has rearranged, moving an atom of Rb by 2.4 Å, much as in the joined cell. Its bare levels are that slab's, and the work is measured against it."]}, "run_times": ["structure search with the learned potential PET-MAD and D3 (200 atoms): 485 s on 16 vCPUs (AMD EPYC).", "r²SCAN+rVV10 potentials and edges of a bulk crystal in our DFT code (16 atoms): 10 s on 16 vCPUs (Intel Xeon).", "HSE06 band edges of a bulk crystal in our DFT code (16 atoms): 8 s on 16 vCPUs (AMD EPYC).", "r²SCAN+rVV10 potentials and edges of a bulk crystal in our DFT code (4 atoms): 9 s on 16 vCPUs (AMD EPYC).", "HSE06 band edges of a bulk crystal in our DFT code (4 atoms): 22 s on 16 vCPUs (AMD EPYC).", "r²SCAN+rVV10 relaxation of a slab in our DFT code, 2 runs (72 to 200 atoms): 260 to 6,876 s each on 16 vCPUs (AMD EPYC).", "r²SCAN+rVV10 single point of a slab in our DFT code, 2 runs (72 to 200 atoms): 142 to 3,492 s each on 16 vCPUs (Intel Xeon).", "r²SCAN+rVV10 relaxation of a slab in our DFT code (128 atoms): 138 s on 16 vCPUs (AMD EPYC).", "r²SCAN+rVV10 single point of a slab in our DFT code (128 atoms): 68 s on 16 vCPUs (AMD EPYC)."]}